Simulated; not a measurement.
{"series": "Adsorption of OHx on bare NiSi(010), in the setting Pnma, whose b is the shortest axis, beyond DFT", "what_changes": "the number of H", "about": "These values are gathered from the members' own records, and the series may have further members that aren't given here. A pair of members is compared in the methods that have both. The methods disagree on it if two put it in opposite orders, each by more than any stated margin, and it's otherwise too close to tell if one is within that margin. Signs are counted likewise. A percentage is null where the mean size is within the margin. Agreement between methods doesn't show that they're right.", "quantities": [{"quantity": "adsorption energy, in eV", "methods_and_checks": ["Plane-wave PAW DFT, with one adsorbate in a periodic slab's cell. A learned potential proposed the poses, r²SCAN+rVV10 relaxed the best, and the other functionals took its lowest structure, which they relaxed again on metals and left as it was elsewhere, so another form may be lower in them. Each value is for the lowest structure found in which the adsorbate stays whole, counted from the clean slab and the free adsorbate, and is negative for binding. A member that reacted in every start, or in effect in its lowest structure, is missing. Reactions weren't searched for and no barrier was calculated, so a member with no remark on a lower product may be only metastable too. Members can also differ in their cell, as each one's coverage shows, and unlike surfaces in their slab's thickness and in how fully they're ended. The methods beyond DFT are single points on r²SCAN+rVV10's structures. The RPA takes the whole slab and PBEsol's orbitals, and rSE adds renormalised single excitations. A CCSD(T)-corrected value is RPA+rSE's on the slab, or failing that r²SCAN+rVV10's, plus CCSD(T)'s difference from it on a capped cluster."], "members": [{"member": "O", "note": "0.9 per nm²; O bonded to the surface's Si at 1.70 Å, with 2 Ni–Si bonds of the slab opened; counted from a metastable form of the clean slab; in r²SCAN+rVV10 its class is unchecked against measurements; its own record has a doubt; in RPA its class is unchecked against measurements", "RPA": -5.9, "r²SCAN+rVV10": -6.55, "rev-vdW-DF2": -6.74, "vdW-DF2": -6.37, "RPBE": -5.95}, {"member": "OH", "note": "0.9 per nm²; O bonded to the surface's Si at 1.65 Å; counted from a metastable form of the clean slab; in r²SCAN+rVV10 its class is unchecked against measurements; its own record has a doubt; in RPA its class is unchecked against measurements", "RPA": -4.07, "r²SCAN+rVV10": -4.43, "rev-vdW-DF2": -4.39, "vdW-DF2": -3.95, "RPBE": -3.98}, {"member": "H2O", "note": "0.9 per nm²; O bonded to the surface's Si at 1.90 Å; counted from a metastable form of the clean slab; in r²SCAN+rVV10 its class is unchecked against measurements; in RPA its class is unchecked against measurements", "RPA": -0.51, "r²SCAN+rVV10": -0.81, "rev-vdW-DF2": -0.61, "vdW-DF2": -0.28, "RPBE": -0.27}], "agreement": {"margin": 0.05, "all methods": {"on_each_member's_sign": {"agree": 3, "disagree": 0}, "on_each_pair's_order": {"agree": 3, "disagree": 0}}, "r²SCAN+rVV10 against RPA": {"on_each_member's_sign": {"agree": 3, "disagree": 0}, "on_each_pair's_order": {"agree": 3, "disagree": 0}, "mean_difference": -0.437, "mean_absolute_difference_as_percent_of_the_mean_size": 12.5, "mean_absolute_difference_in_changes_between_members_as_percent_of_their_mean_size": 6.5}, "rev-vdW-DF2 against RPA": {"on_each_member's_sign": {"agree": 3, "disagree": 0}, "on_each_pair's_order": {"agree": 3, "disagree": 0}, "mean_difference": -0.42, "mean_absolute_difference_as_percent_of_the_mean_size": 12.0, "mean_absolute_difference_in_changes_between_members_as_percent_of_their_mean_size": 13.7}, "vdW-DF2 against RPA": {"on_each_member's_sign": {"agree": 3, "disagree": 0}, "on_each_pair's_order": {"agree": 3, "disagree": 0}, "mean_difference": -0.04, "mean_absolute_difference_as_percent_of_the_mean_size": 7.8, "mean_absolute_difference_in_changes_between_members_as_percent_of_their_mean_size": 13.0}, "RPBE against RPA": {"on_each_member's_sign": {"agree": 3, "disagree": 0}, "on_each_pair's_order": {"agree": 3, "disagree": 0}, "mean_difference": 0.0933, "mean_absolute_difference_as_percent_of_the_mean_size": 3.6, "mean_absolute_difference_in_changes_between_members_as_percent_of_their_mean_size": 5.4}}}]}